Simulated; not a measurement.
{"material": "amorphous Al₆₆Si₃₄ oxide", "family": "silicate, aluminate and oxynitride glasses", "design": {"Al": 66, "Mg": 0, "Sr": 0, "La": 0, "Y": 0, "Sc": 0, "Ta": 0, "Ti": 0, "nitrogen": 0}, "nominal_atomic_percent": {"Al": 24.72, "Si": 12.73, "O": 62.55}, "method": "One small cell of this glass, which a learned potential quenched from the melt. r²SCAN in the DFT code relaxed the atoms without spin, in a cell whose volume the potential had set, and HSE06 was run on the result. A gap lies between a cell's highest filled and lowest empty levels at Γ, so tail and defect states count. The formation energy is from the elements' crystals and O₂ and N₂ molecules, with no correction. The quench is many orders of magnitude faster than any real melt's, and the glass has no hydrogen or pores, so a deposited film may be denser or lighter. This composition may crystallise or unmix when it is really melted.", "check_against_measurements": "None of these values has been checked against measurements.", "atoms_in_the_cell": {"Al": 20, "O": 50, "Si": 10}, "shows_crystalline_order": false, "formation_energy_ev_per_atom": -3.032, "r2scan_gap_ev": 3.632, "hse06_gap_ev": 4.757, "relaxation": {"converged": true, "steps": 6, "energy_change_ev": -0.086, "largest_force_left_ev_per_angstrom": 0.036}, "structure_from_the_learned_potential": {"cubic_cell_side_angstrom": 10.026, "positions_angstrom": {"Al": [[0.269, 9.793, 3.383], [8.115, 4.537, 4.669], [3.305, 4.865, 9.545], [4.113, 9.876, 9.516], [7.298, 2.502, 7.04], [5.039, 7.142, 8.366], [5.052, 4.922, 4.984], [9.872, 2.091, 1.231], [6.074, 8.953, 3.354], [1.715, 0.154, 0.562], [1.274, 5.185, 4.686], [1.859, 7.617, 9.193], [4.316, 3.707, 2.312], [7.823, 1.152, 4.802], [6.774, 8.697, 0.323], [8.954, 8.367, 8.254], [6.539, 6.354, 3.033], [1.49, 5.132, 1.461], [8.68, 4.82, 1.347], [6.909, 7.02, 6.143]], "O": [[0.415, 7.205, 8.191], [3.365, 0.678, 0.813], [2.152, 6.109, 0.062], [9.814, 6.205, 1.317], [1.045, 2.108, 7.343], [7.331, 9.204, 8.454], [0.736, 0.842, 2.046], [4.952, 5.448, 9.36], [9.599, 5.315, 5.231], [1.821, 9.228, 3.823], [6.84, 0.808, 6.329], [4.066, 6.193, 5.596], [6.732, 5.342, 5.424], [3.171, 3.063, 3.429], [3.073, 8.693, 5.962], [3.074, 1.139, 5.254], [6.482, 0.286, 0.913], [0.168, 3.82, 1.27], [5.031, 0.533, 8.18], [9.875, 9.752, 7.799], [0.463, 1.331, 9.752], [7.819, 2.893, 5.295], [3.134, 4.151, 1.097], [1.723, 5.478, 3.125], [5.142, 8.329, 9.649], [3.284, 7.004, 7.918], [6.583, 6.306, 7.911], [4.482, 9.347, 3.825], [0.958, 8.461, 0.628], [8.198, 2.196, 1.71], [6.426, 7.803, 1.954], [4.616, 3.346, 5.545], [7.885, 5.115, 2.957], [2.754, 3.981, 8.176], [2.524, 9.239, 9.052], [8.492, 8.069, 0.085], [9.284, 8.524, 2.644], [9.355, 0.528, 4.59], [8.591, 2.066, 8.069], [1.503, 6.506, 5.961], [1.969, 3.73, 5.622], [5.168, 5.154, 3.192], [6.695, 7.603, 4.391], [6.42, 3.664, 7.932], [6.824, 0.626, 3.404], [0.298, 4.727, 7.494], [8.648, 7.197, 6.717], [5.713, 8.283, 6.819], [7.503, 4.926, 0.07], [5.644, 2.647, 1.988]], "Si": [[9.96, 1.261, 8.177], [3.017, 7.155, 6.299], [9.63, 7.813, 1.265], [3.257, 2.695, 4.961], [0.017, 6.228, 6.841], [1.497, 3.632, 7.279], [6.179, 9.752, 7.43], [6.475, 4.945, 8.871], [6.74, 1.501, 1.916], [3.127, 9.635, 4.622]]}}, "structure_relaxed_by_dft": {"cubic_cell_side_angstrom": 10.026, "positions_angstrom": {"Al": [[0.277, 9.818, 3.393], [8.098, 4.537, 4.67], [3.301, 4.858, 9.532], [4.116, 9.899, 9.513], [7.292, 2.488, 7.051], [5.042, 7.136, 8.387], [5.033, 4.907, 4.975], [9.894, 2.077, 1.227], [6.055, 8.954, 3.361], [1.749, 0.157, 0.572], [1.271, 5.191, 4.681], [1.854, 7.631, 9.216], [4.297, 3.67, 2.295], [7.828, 1.153, 4.787], [6.776, 8.703, 0.324], [8.961, 8.393, 8.267], [6.515, 6.351, 3.026], [1.504, 5.128, 1.469], [8.691, 4.816, 1.348], [6.902, 7.018, 6.134]], "O": [[0.41, 7.221, 8.2], [3.39, 0.704, 0.812], [2.154, 6.102, 0.055], [9.808, 6.217, 1.339], [1.033, 2.122, 7.341], [7.342, 9.219, 8.45], [0.774, 0.845, 2.047], [4.958, 5.441, 9.378], [9.593, 5.297, 5.223], [1.815, 9.198, 3.836], [6.864, 0.791, 6.328], [4.026, 6.171, 5.566], [6.714, 5.343, 5.425], [3.164, 3.009, 3.415], [3.076, 8.688, 5.987], [3.034, 1.133, 5.27], [6.49, 0.297, 0.888], [0.174, 3.822, 1.267], [5.043, 0.536, 8.165], [9.87, 9.768, 7.759], [0.474, 1.319, 9.74], [7.804, 2.894, 5.301], [3.123, 4.13, 1.077], [1.734, 5.49, 3.128], [5.146, 8.333, 9.648], [3.299, 6.983, 7.917], [6.578, 6.295, 7.911], [4.476, 9.356, 3.86], [0.965, 8.462, 0.64], [8.219, 2.191, 1.718], [6.407, 7.805, 1.957], [4.609, 3.329, 5.537], [7.871, 5.104, 2.955], [2.758, 3.984, 8.157], [2.532, 9.239, 9.06], [8.493, 8.075, 0.095], [9.281, 8.56, 2.645], [9.384, 0.596, 4.591], [8.584, 2.078, 8.089], [1.49, 6.519, 5.959], [1.971, 3.732, 5.611], [5.152, 5.137, 3.189], [6.692, 7.598, 4.39], [6.402, 3.654, 7.933], [6.826, 0.62, 3.392], [0.306, 4.744, 7.505], [8.646, 7.197, 6.716], [5.719, 8.276, 6.816], [7.508, 4.919, 0.069], [5.665, 2.656, 1.966]], "Si": [[9.959, 1.265, 8.176], [3.02, 7.149, 6.31], [9.635, 7.831, 1.283], [3.256, 2.679, 4.948], [0.021, 6.247, 6.851], [1.498, 3.641, 7.268], [6.185, 9.747, 7.427], [6.469, 4.932, 8.871], [6.757, 1.503, 1.904], [3.106, 9.63, 4.645]]}}, "run_times": ["a learned potential's quench at 7 K/ps in LAMMPS, 4 melts to a run, 4 runs (398 to 403 atoms): 3,167 to 3,289 s each on 4 vCPUs (Intel Xeon).", "a learned potential's quench of 6 small cells in LAMMPS (80 atoms): 170 s on 4 vCPUs (Intel Xeon).", "r²SCAN relaxation, 6 runs (80 to 83 atoms): 14 to 35 s each on 16 vCPUs (AMD EPYC).", "r²SCAN single point, 6 runs (80 to 83 atoms): 6 to 9 s each on 16 vCPUs (AMD EPYC, Intel Xeon).", "HSE06 single point, 6 runs (80 to 83 atoms): 12 to 26 s each on 16 vCPUs (AMD EPYC)."]}